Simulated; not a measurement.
{"reaction": "Cu(acac) + HCl → CuH(acac)Cl", "what": "Oxidative addition in the gas: the metal inserts into the Cl–H bond of HCl.", "abbreviations": {"acac": "acetylacetonate, C5H7O2"}, "about": "One reaction of two uncharged molecules in the gas. The first is a precursor for atomic layer or chemical vapour deposition, a fragment of one or the product of its earlier exchanges, and the other a co-reactant, etchant, by-product or radical that it may meet. Such reactions run where doses overlap, and are only analogues of those on a surface. The reaction was listed by rule, so the same pair may react faster in another way, and its molecules may never have been made. Each is taken as a monomer, though some, such as BH3 and many of Al's, dimerise. Formulas show which atoms are joined, and no multiple bonds.", "method": {"program": "PySCF 2.15.1, in Gaussian basis sets with density fitting. Elements beyond Kr have scalar-relativistic core potentials, and lighter ones no relativity.", "search": "The learned potential OrbMol-v2 searched each molecule's shapes, conformers and spins. It sought the path from random guesses with the bonds half made, and by drawing the free molecules together, and followed each saddle down on both sides. Isomers of one complex are taken to interconvert freely.", "structures": "The lowest few forms of each molecule and the lowest path's saddles were relaxed in ωB97X-D3(BJ), in def2-TZVP with def2-SVP on C and H. So were that path's intermediates, and the reactants' complex and the deepest one where the potential binds them by over 34 kJ/mol, in one whole spin. That functional also gave the harmonic vibrations (by finite differences), the dipoles, the Mayer bond orders and the Hirshfeld charges, whose free atoms are spherical, spin-restricted Hartree–Fock ones.", "energies": "Single points on those structures in def2-TZVPD, with no counterpoise correction. ωB97M-V is the main method, and each molecule has the spin that is lowest in it. Open shells are unrestricted, and so is a singlet saddle, pair's complex or molecule with a partly filled d shell, where ωB97X-D3(BJ) finds that lower. Those states were tested for stability only in that functional, from which the others start. The d⁰ molecules of Cr, Ru and Os were tested too, unless a doubt says otherwise, but are taken as open shells only where all four functionals prefer that by 8 kJ/mol or more, since exact exchange favours it. Other singlet molecules are restricted and untested. r²SCAN has no exact exchange, and usually puts barriers too low. Spin–orbit coupling is left out, but for the levels of free O, OH and halogen atoms, which are from separate first-order PBE0 runs in our DFT code.", "thermal_terms": "Ideal gases at 1 bar, of rigid rotors with unscaled harmonic vibrations, each in one conformer. The entropy of modes under about 100 cm⁻¹ is damped by Grimme's formula. All the methods share these terms."}, "known_errors": ["Against measurements on small molecules, ωB97M-V missed three of our five marks. Its reaction enthalpies are off by 7 kJ/mol on average (8%) in 27 cases with no transition metal, which passed, and by 20 (24%) in 14 with one, which missed. Its 16 rates of abstraction are off threefold on average, which passed. Its 12 other rates are off twentyfold, and their changes between like cases by 106%, which missed. The worst are its only two of transition metals: Ti(NMe2)4 with NH3 is ten million times too slow, for no known reason, and Fe(CO)4 with H2, which changes spin, 20,000 times too fast. Its 20 activation energies are off by 7 kJ/mol (42%), which missed. In that order CCSD(T), which lacks that Ti case, is off by 6%, 16%, elevenfold, eightfold and 21%. Four more cases have no calculated rate. Nearly all the rates are of silanes and germanes, and none is of Mo, W, Ru, Rh or Ir, nor of an exchange between centres, a silylation, an addition to an oxo or a transfer of O.", "In 47 random cases with a rate, most of them small, a separate search from other random starts gave one over ten times higher in 1 (2%), by 300,000 times, and over ten times lower in 2.", "DFT refines only the potential's lowest saddle for a stage, unless that fails. "], "caution": "Some of these results are doubtful; see the notes after them.", "molecules": {"Cu(acac)": {"spin": "singlet", "charges_e": ["Cu +0.41"], "dipole_D": 0.51, "symmetry_number": 2}, "HCl": {"spin": "singlet", "reacting_bonds": ["Cl–H 1.28 Å, order 0.99"], "charges_e": ["Cl -0.13"], "dipole_D": 1.26, "symmetry_number": 1}, "CuH(acac)Cl": {"spin": "triplet", "reacting_bonds": ["Cu–Cl 2.12 Å, order 1.01", "Cu–H 1.87 Å, order 0.31"], "charges_e": ["Cu +0.57"], "dipole_D": 6.84, "symmetry_number": 1}}, "the_parted_bond_in_the_product": "Cl–H 2.83 Å, order 0.05", "reaction_enthalpy_at_298_K_kJ_mol": {"ωB97M-V": 138.6, "PW6B95-D3(BJ)": 117.5, "PBE0-D3(BJ)": 101.9, "r²SCAN-D4": 44.7, "range": "93.9 kJ/mol, 93% of their mean size", "signs": "agree"}, "of_which_zero_point_kJ_mol": -6.2, "reaction_entropy_at_298_K_J_mol_K": -116.4, "ωB97M-V_reaction_free_energy_at_1_bar_kJ_mol": {"100 °C": 182.5, "200 °C": 194.5, "300 °C": 206.4, "400 °C": 218.1}, "paths": [{"whole_spin": "singlet", "tries": 264, "path": "None was found, which doesn't show that the reaction is slow.", "lowest_complexes_found": [{"what": "the reactants' complex", "enthalpy_over_the_free_reactants_at_298_K_kJ_mol": {"ωB97M-V": -51.2, "PW6B95-D3(BJ)": -52.2, "PBE0-D3(BJ)": -55.2, "r²SCAN-D4": -64.7, "range": "13.5 kJ/mol, 24% of their mean size", "signs": "agree"}, "entropy_at_298_K_J_mol_K": -124.0, "parting": ["Cl–H 1.30 Å, order 0.91"], "forming": ["Cu–Cl 2.31 Å, order 0.43", "Cu–H 2.43 Å, order 0.00"], "charge_on_the_first_reactants_atoms_e": -0.12}]}, {"whole_spin": "triplet", "tries": 200, "path": "The lowest found, which DFT didn't confirm whole, so it has no rate. A lower one may exist.", "stages": [{"no_saddle_in_DFT": "The potential has one between the reactants' complex and the product. DFT converged no saddle from it.", "electronic_energy_of_the_potentials_saddle_over_the_free_reactants_kJ_mol": {"ωB97M-V": 197.0, "PW6B95-D3(BJ)": 173.6, "PBE0-D3(BJ)": 157.0, "r²SCAN-D4": 122.7, "range": "74.3 kJ/mol, 46% of their mean size", "signs": "agree"}}]}], "doubts": ["Some of these results are doubtful; see the notes after them."], "notes_on_the_results": {"caution": ["No singlet minimum was found for CuH(acac)Cl. In ωB97X-D3(BJ) every such start rearranged, the best to a form at least 284 kJ/mol lower, in which a new C–H bond has formed and a ligand has left the Cu. So the values below are for a high-lying triplet, and not for what the pair would really form."], "doubts": ["In ωB97X-D3(BJ) CuH(acac)Cl has a singlet form at least 284 kJ/mol lower, in which a new C–H bond has formed and a ligand has left the Cu, so it may not last."]}, "run_times": ["search over shapes, conformers and spins, with the learned potential OrbMol-v2, 3 runs (2 to 17 atoms): 10 to 45 s each on 4 vCPUs (AMD EPYC, Intel Xeon).", "ωB97X-D3(BJ) relaxations and vibrations, and single points in four functionals, in PySCF, 2 runs (15 to 17 atoms): 733 to 4,364 s each on 8 vCPUs (AMD EPYC).", "ωB97X-D3(BJ) relaxations and vibrations, and single points in four functionals, in PySCF (2 atoms): 8 s on 4 vCPUs (AMD EPYC).", "search for a reaction's path, with the learned potential OrbMol-v2, 4 runs (17 atoms): 580 to 948 s each on 16 vCPUs (AMD EPYC).", "ωB97X-D3(BJ) relaxation of a complex, its vibrations, and single points in four functionals, in PySCF (17 atoms): 1,284 s on 8 vCPUs (AMD EPYC).", "ωB97X-D3(BJ) saddle search and vibrations, and single points in four functionals, in PySCF (17 atoms): 14,880 s on 8 vCPUs (AMD EPYC)."]}